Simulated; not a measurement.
{"formula": "Mg2ZnBi2", "space_group": "P3m1", "property": "phonon spectrum", "method": {"name": "harmonic phonons by finite displacements in r²SCAN+rVV10", "program": "Our DFT code for the forces and phonopy 4.13 for the interpolation, with our own scripts for the force constants and sums", "known_error": "In our tests of r²SCAN, 11 of 136 crystals with a measured structure had an imaginary mode, and in 7 crystals whose lowest mode was at 20i to 73i cm⁻¹, VASP's lay within 9 cm⁻¹ of it."}, "notes": ["The force constants are from frozen waves at 4 distinct wavevectors, on a superlattice that is at least 9 Å across. The softest waves were calculated again with more k-points.", "The electrons are smeared by 0.15 eV, which weakens any anomaly that comes from the Fermi surface.", "The zone's boundary is listed only where a wave doubles the cell.", "In a metal an imaginary mode can depend on the functional: in our test on a compound without moments, one of about 70i cm⁻¹ in r²SCAN was a real 75 in PBEsol.", "The k-points can move a metal's low modes far: in our tests a denser mesh raised one by half in one metal, and made a large imaginary one real in another.", "The dispersion's lines are in the reciprocal axes of the conventional cell, and run from Γ up to the wave that doubles the primitive cell. A point with * is interpolated, which is least sure for the lowest branches, and can make a real mode imaginary. On a superlattice under 10 Å across, a low mode with * can be off by half or more, as one was in our test of HfVGe.", "A negative frequency is an imaginary one.", "The vibrations are calculated without spin–orbit coupling, which can shift them with such heavy atoms."], "caution": "Some of these results are doubtful; see the notes after them.", "values": {"has_imaginary_modes": true, "most_imaginary_frequency_cm-1": -11, "most_imaginary_at": "L", "highest_frequency_cm-1": 257, "optical_frequencies_at_gamma_cm-1": [46, 46, 91, 112, 113, 113, 144, 144, 164, 213, 213, 257], "frequencies_at_zone_boundary_cm-1": {"L": [-11, 26, 49, 53, 55, 90, 110, 111, 116, 135, 142, 171, 213, 233, 253], "M": [21, 25, 33, 54, 62, 84, 111, 112, 116, 131, 154, 175, 214, 235, 241], "A": [25, 25, 32, 32, 60, 80, 112, 112, 123, 152, 152, 185, 214, 214, 255]}, "dispersion_cm-1": {"(ζ, 0, 0)": {"ζ = 0": [0, 0, 0, 46, 46, 91, 112, 113, 113, 144, 144, 164, 213, 213, 257], "ζ = 1/8*": [11, 15, 32, 46, 51, 88, 109, 113, 116, 144, 148, 160, 213, 217, 254], "ζ = 1/4*": [19, 27, 42, 49, 61, 85, 106, 112, 118, 146, 149, 160, 214, 226, 246], "ζ = 3/8*": [22, 32, 33, 52, 64, 84, 109, 111, 116, 137, 151, 171, 214, 234, 240], "ζ = 1/2": [21, 25, 33, 54, 62, 84, 111, 112, 116, 131, 154, 175, 214, 235, 241]}, "(ζ, ζ, 0)": {"ζ = 0": [0, 0, 0, 46, 46, 91, 112, 113, 113, 144, 144, 164, 213, 213, 257], "ζ = 1/6*": [25, 29, 44, 55, 59, 84, 105, 111, 118, 144, 153, 159, 216, 227, 243], "ζ = 1/4*": [28, 34, 43, 60, 66, 85, 105, 108, 116, 137, 158, 166, 220, 231, 237], "ζ = 1/3*": [27, 36, 43, 63, 71, 89, 101, 108, 112, 138, 161, 164, 224, 229, 236], "ζ = 1/2": [21, 25, 33, 54, 62, 84, 111, 112, 116, 131, 154, 175, 214, 235, 241]}, "(0, 0, ζ)": {"ζ = 0": [0, 0, 0, 46, 46, 91, 112, 113, 113, 144, 144, 164, 213, 213, 257], "ζ = 1/8*": [8, 8, 20, 44, 44, 90, 113, 113, 114, 145, 145, 166, 213, 213, 257], "ζ = 1/4*": [15, 15, 39, 40, 40, 88, 113, 113, 119, 148, 148, 173, 213, 213, 256], "ζ = 3/8*": [22, 22, 35, 35, 53, 83, 112, 112, 122, 151, 151, 181, 214, 214, 255], "ζ = 1/2": [25, 25, 32, 32, 60, 80, 112, 112, 123, 152, 152, 185, 214, 214, 255]}}, "density_of_states": {"bin_width_cm-1": 20, "percent_of_modes": [2, 13, 13, 6, 6, 19, 5, 10, 6, 0, 6, 8, 6], "percent_imaginary": 0.1}, "mean_frequency_cm-1": null, "zero_point_energy_meV_per_atom": null, "vibrational_entropy_J_per_K_mol_atoms": null, "isochoric_heat_capacity_J_per_K_mol_atoms": null}, "structure": {"cell": {"a": 4.516, "c": 7.399}, "sites": [["Mg", "1a", 0, 0, 0], ["Mg", "1b", "1/3", "2/3", 0.3734], ["Zn", "1c", "2/3", "1/3", 0.7664], ["Bi", "1a", 0, 0, 0.6122], ["Bi", "1c", "2/3", "1/3", 0.1609]], "relaxed_in": "r²SCAN+rVV10", "starting_structure": "a guess, made by putting other elements into another crystal's structure, and relaxing or resizing it with learned potentials"}, "ground_state": {"method": "r²SCAN+rVV10", "program": "our DFT code", "energy_above_hull_meV_per_atom": 49, "magnetic_order": "none"}, "notes_on_the_results": {"notes": ["There are imaginary modes at 1 of the 4 wavevectors that were calculated. The lowest calculated mode is 11i cm⁻¹ at L. It has 78% of its kinetic energy on Bi, 11% on Zn and 10% on Mg, and moves the atoms mostly perpendicular to c. So the crystal, as calculated, would probably distort at 0 K, unless zero-point motion prevents it. Heat can make such a structure stable, which harmonic phonons can't show.", "The sums over the modes don't count as values, since they need every mode to be real. With every imaginary mode, which is 0.1% of all, taken as a real one of the same size, the sums over the zone give a mean frequency of 119 cm⁻¹, a zero-point energy of 22.0 meV per atom, and at 298 K an entropy of 45.0 and a heat capacity of 24.1 J/(K·mol of atoms). The lowest gap in the spectrum runs from 91 to 101 cm⁻¹.", "It's calculated as a metal, without LO–TO splitting, so if the real crystal has a gap, the top of each band of modes may be too low.", "The remaining notes are on the crystal's structure and ground state.", "Learned potentials relaxed some other structures of this formula and put them higher, and DFT didn't calculate them, so one may still be lower.", "Spin–orbit coupling takes the ground state's density of states at the Fermi level from 0.10 to 0.17 per eV per atom."]}, "run_times": {"this_property": ["Our DFT code, r²SCAN+rVV10 single point, 62 runs: from 14 s (5 atoms, 864 k-points) to 3.5 min (10 atoms, 1,280 k-points) on 16 vCPUs, summing to 86 min.", "phonopy, phonon spectrum and thermal properties from given force constants (5 atoms): 2 s on 4 vCPUs (AMD EPYC).", "phonopy, phonon density of states from given force constants (5 atoms): 3 s on 4 vCPUs (AMD EPYC).", "phonopy, phonon dispersion from given force constants (5 atoms): 2 s on 4 vCPUs (AMD EPYC).", "Together these used 23 vCPU-hours."]}}